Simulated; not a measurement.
{"property": "segregation of a dopant, solute or vacancy to a planar fault", "host": "AlN", "host_structure": "wurtzite", "fault": "prismatic stacking fault on (1 1 -2 0), with a shift of 1/2[1 -1 0 1]", "guest": "Zr on a site of Al, at a charge of +1", "series": ["Guests on sites of Al at the prismatic stacking fault on (1 1 -2 0), with a shift of 1/2[1 -1 0 1] in wurtzite AlN"], "definition": "A segregation energy is that of the cell with the guest at a site, less that with it at the reference, 11.8 Å from the fault's middle. A negative one means that the fault binds the guest. The cell has a uniform background of opposite charge, and no free carriers. The record is for this charge alone, which needn't be the stable one.", "method": "r²SCAN, with plane waves and PAW, in a fixed periodic cell of 240 sites, in which the faults lie 23 Å apart and the guest 10.0 Å from its images. The learned potential PET-MAD, which knows no charge, relaxed 24 starts, with the guest or its neighbours pushed off each site. r²SCAN relaxed every atom, from each ideal site, shaken and without symmetry. The plane waves faded out smoothly about a cutoff of 510 eV, with Gaussian smearing of 0.01 eV, and energies are taken to zero width. The k-mesh was 2×2×1, shifted off Γ. The DFT code's search for lower electronic states ran on each final structure, and included magnetic ones. HSE06 and PBEsol repeated the main sites as single points on r²SCAN's structures, at 480 and 480 eV. The structures were scaled by 1.002 for PBEsol, which brings the pure host to that functional's own volume. There is no spin–orbit coupling, and no vibration or temperature. Neighbours are listed out to 2.30 Å, or to 1.22 times the nearest one's distance if that is more.", "known_errors": "No segregation energy has been checked against a measurement. Wider or longer cells moved ten guests' energies by 0.003 eV (3%) on average, and at most by 0.019. A search with about three times the starts, and harder shakes, changed one of 32 cases drawn at random by over 0.01 eV: an interstitial H, by 0.08. None of those guests had a lone pair.", "segregation_energy_on_the_site_nearest_the_fault's_middle_eV": {"r2SCAN": -0.172, "HSE06": -0.151, "PBEsol": -0.166}, "agreement": "The methods agree on the sign. They span 0.021, or 13% of their mean size.", "sites": [{"height_ang": -0.9, "segregation_energy_eV": {"r2SCAN": -0.172, "HSE06": -0.151, "PBEsol": -0.166}, "r2SCAN": {"without_the_guest": {"neighbours_ang": "1 N at 1.863, 2 N at 1.898, 1 N at 1.947", "bader_charge_e": 2.49}, "neighbours_ang": "1 N at 2.042, 1 N at 2.052, 1 N at 2.059, 1 N at 2.101", "move_off_the_site_ang": 0.15, "bader_charge_e": 2.31, "gap_on_a_mesh_that_misses_the_band_edges_eV": 3.84}}, {"height_ang": -2.42, "segregation_energy_eV": {"r2SCAN": 0.106, "HSE06": 0.096, "PBEsol": 0.08}, "r2SCAN": {"without_the_guest": {"neighbours_ang": "1 N at 1.845, 1 N at 1.879, 2 N at 1.895", "bader_charge_e": 2.5}, "neighbours_ang": "1 N at 1.985, 1 N at 2.038, 1 N at 2.049, 1 N at 2.066", "move_off_the_site_ang": 0.05, "bader_charge_e": 2.31, "gap_on_a_mesh_that_misses_the_band_edges_eV": 4.46}}, {"height_ang": -3.98, "segregation_energy_eV": {"r2SCAN": -0.002}, "r2SCAN": {"without_the_guest": {"neighbours_ang": "3 N at 1.889, 1 N at 1.899", "bader_charge_e": 2.5}, "neighbours_ang": "2 N at 2.037, 1 N at 2.043, 1 N at 2.069", "move_off_the_site_ang": 0.07, "bader_charge_e": 2.31, "gap_on_a_mesh_that_misses_the_band_edges_eV": 4.33}}, {"height_ang": -5.53, "segregation_energy_eV": {"r2SCAN": 0.005}, "r2SCAN": {"without_the_guest": {"neighbours_ang": "3 N at 1.888, 1 N at 1.900", "bader_charge_e": 2.5}, "neighbours_ang": "3 N at 2.037, 1 N at 2.071", "move_off_the_site_ang": 0.07, "bader_charge_e": 2.31, "gap_on_a_mesh_that_misses_the_band_edges_eV": 4.34}}, {"height_ang": -10.19, "segregation_energy_eV": {"r2SCAN": -0.001}, "r2SCAN": {"without_the_guest": {"neighbours_ang": "3 N at 1.888, 1 N at 1.900", "bader_charge_e": 2.5}, "neighbours_ang": "3 N at 2.037, 1 N at 2.071", "move_off_the_site_ang": 0.07, "bader_charge_e": 2.31, "gap_on_a_mesh_that_misses_the_band_edges_eV": 4.25}}, {"height_ang": 11.75, "role": "the reference", "stands_at_eV": 0.0, "r2SCAN": {"without_the_guest": {"neighbours_ang": "3 N at 1.888, 1 N at 1.900", "bader_charge_e": 2.5}, "neighbours_ang": "3 N at 2.037, 1 N at 2.071", "move_off_the_site_ang": 0.07, "bader_charge_e": 2.31, "gap_on_a_mesh_that_misses_the_band_edges_eV": 4.24}}], "clean_fault_r2SCAN": {"energy_mJ_per_m2": 1136, "expansion_along_the_normal_ang": 0.19, "volume_for_each_site_ang3": 10.49}, "perfect_crystal_r2SCAN": {"space_group": "P6_3mc (186)", "unstrained_cell_to_which_the_indices_refer": {"a_ang": 3.107, "b_ang": 3.107, "c_ang": 4.979, "alpha": 90.0, "beta": 90.0, "gamma": 120.0}, "bulk_modulus_at_fixed_shape_and_sites_GPa": 211, "unstrained_gap_eV": 4.91}, "structures_r2SCAN": {"about": "The atoms are those nearest the guest, in Å from it, with z along the fault's normal.", "cell_ang": [[9.958, 0.0, 0.0], [0.0, 10.763, 0.0], [-2.489, 0.0, 23.493]], "at_a_height_of_-0.9_ang": ["Zr 0.000 0.000 0.000", "N 0.598 0.864 -1.752", "N 0.589 -0.144 1.961", "N -2.059 -0.048 -0.014", "N 0.523 -2.035 0.016", "Al -0.081 -1.983 1.851", "N 2.919 -0.054 -0.016", "Al 2.476 0.822 -1.618", "Al -0.072 2.609 -1.626", "Al 2.478 -0.169 1.859", "Al 2.442 -1.950 -0.005", "Al -2.618 0.808 -1.583", "Al -2.616 -0.151 1.831", "Al -0.079 -0.128 -3.195", "Al -2.602 -1.943 -0.012", "Al -0.085 -2.858 -1.554", "N -1.975 -1.984 1.785", "N 0.518 3.325 -0.016", "Al -0.079 0.778 3.402"], "at_the_reference": ["Zr 0.000 0.000 0.000", "N 0.566 0.974 1.697", "N 0.566 0.974 -1.697", "N 0.565 -1.958 0.000", "N -2.071 0.001 0.000", "N 2.920 0.001 0.000", "Al 2.472 -1.855 0.000", "Al 2.472 0.926 1.611", "Al 2.472 0.926 -1.611", "Al -0.079 2.750 -1.600", "Al -0.079 2.750 1.600", "Al -0.079 -2.754 -1.594", "Al -0.079 -2.754 1.594", "Al -2.614 -1.830 0.000", "Al -0.078 0.001 3.191", "Al -0.078 0.001 -3.191", "Al -2.614 0.914 1.589", "Al -2.614 0.914 -1.589"]}, "run_times": ["r²SCAN relaxation of the perfect crystal, in the DFT code (4 atoms): 10 s on 8 vCPUs (AMD EPYC).", "a search of a boundary's structures on the learned potential PET-MAD (60 atoms): 63 s on 16 vCPUs (AMD EPYC).", "r²SCAN relaxation of a fault, with single points of it and of the perfect crystal, in the DFT code (60 atoms): 410 s on 16 vCPUs (AMD EPYC).", "a search of a guest's sites and forms on the learned potential PET-MAD (240 atoms): 136 s on 16 vCPUs (AMD EPYC).", "r²SCAN runs of the wide cell without a guest, in the DFT code, 2 runs (240 atoms): 16 to 88 s each on 16 vCPUs (AMD EPYC).", "r²SCAN relaxation and single point of a guest at one site, in the DFT code, 6 runs (240 atoms): 183 to 913 s each on 16 vCPUs (AMD EPYC, Intel Xeon).", "HSE06 single points on r²SCAN's structures, in the DFT code (240 atoms): 1,324 s on 32 vCPUs (AMD EPYC 9755).", "PBEsol search for the perfect crystal's volume, in the DFT code (4 atoms): 4 s on 8 vCPUs (AMD EPYC).", "PBEsol single points on r²SCAN's structures, in the DFT code, 3 runs (240 atoms): 168 to 256 s each on 16 vCPUs (AMD EPYC 9755, Intel Xeon)."]}